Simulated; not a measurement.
{"formula": "Mn2Al9", "space_group": "P2_1/c", "property": "a calculation that gave no result", "of": {"calculation": "a search for hops corrected by DFT", "settings": {"ion": "Al", "by": "interstitial", "directions": 3}}, "method": {"name": "a search for hops corrected by DFT, for the crystal as relaxed in r²SCAN", "program": "UPET 0.3.1, and the DFT code"}, "notes": ["The remaining notes are on the crystal's structure and ground state.", "r²SCAN can give a metal moments that are too large, or that the real one lacks, and can choose the wrong order."], "caution": "The crystal's structure or ground state is in some doubt; see the notes after the results.", "structure": {"cell": {"a": 6.347, "b": 6.541, "c": 8.338, "beta": 101.89}, "sites": [["Mn", "4e", 0.2881, 0.1106, 0.8746], ["Al", "2a", 0, 0, 0], ["Al", "4e", 0.0662, 0.6977, 0.2227], ["Al", "4e", 0.2145, 0.1123, 0.5633], ["Al", "4e", 0.3626, 0.7459, 0.4909], ["Al", "4e", 0.3925, 0.0568, 0.2327]], "relaxed_in": "r²SCAN", "starting_structure": "a guess, made by putting other elements into another crystal's structure, and relaxing or resizing it with learned potentials"}, "ground_state": {"method": "r²SCAN", "program": "dft", "energy_above_hull_meV_per_atom": 97, "magnetic_order": "antiferromagnetic"}, "notes_on_the_results": {"notes": ["No barrier is given for interstitial Al in all three directions, since one candidate hop's saddle wasn't reached or wasn't sought, and the learned potential's rough energy halfway along it, 0.40 eV in this supercell, leaves open that this hop gives a lower path, once 0.22 eV is allowed for that energy's error. The search ran in the learned potential PET-OMat, in a supercell of 88 atoms that repeats every 11.4 Å, with the crystal's lattice held. The interstitial is neutral, since the crystal is a metal. As the potential relaxes it in this supercell, without DFT, the interstitial can rest in several forms. Form A is a pair of Al atoms 2.54 Å apart that share one Al2 site. Form B, which is 0.06 eV higher, is at (0.64, 0.25, 0.28), with 7 Al at 2.46 to 2.78 Å and 2 Mn at 2.58 Å. Form C, which is 0.25 eV higher, is a pair of Al atoms 2.55 Å apart that share one Al4 site. In r²SCAN, form C is the lowest, and form B is 0.05 eV higher and form A is 0.09 eV higher. Energies are counted from the interstitial's lowest form, and the potential's values, in the same supercell, are in brackets. Those values, all of the potential's other figures below and the lengths of the hops come from structures that the potential relaxed and DFT didn't. The potential's figures are counted from its own lowest form, which it puts 0.25 eV below the one that is lowest in r²SCAN. The interstitial's hops calculated in r²SCAN are one from form B to form A, in which 3 atoms move together, by 2.23, 1.97 and 1.05 Å, with its saddle at 0.18 eV (0.29); one from form A to form A, in which 3 atoms move together, by 1.56, 1.22 and 1.05 Å, at 0.20 eV (0.11); one from form C to form A, in which 4 atoms move, but not in step, by 2.23, 1.91, 1.05 and 0.96 Å, at 0.21 eV (0.28); one from form C to form A, in which 4 atoms move together, by 2.43, 2.40, 1.59 and 1.56 Å, at 0.21 eV (0.27); one from form B to form A, in which 3 atoms move, but not in step, by 2.64, 1.90 and 1.56 Å, at 0.31 eV (0.31); one from form B to form A, in which 3 atoms move, but not in step, by 2.15, 1.89 and 1.56 Å, at 0.31 eV (0.32); one from form C to form A, in which 3 atoms move, but not in step, by 3.10, 1.59 and 1.05 Å, at 0.32 eV (0.31); one from form C to form A, in which 3 atoms move together, by 2.33, 1.59 and 1.56 Å, at 0.32 eV (0.32); one from form B to form A, in which 3 atoms move, but not in step, by 2.65, 1.89 and 1.05 Å, at 0.32 eV (0.32); one from form B to form A, in which 2 atoms move together, by 1.86 and 1.56 Å, at 0.32 eV (0.32); one from form C to form A, in which 4 atoms move, but not in step, by 2.65, 2.15, 1.56 and 0.96 Å, at 0.32 eV (0.32); one from form C to form A, in which 3 atoms move, but not in step, by 1.94, 1.56 and 0.96 Å, at 0.32 eV (0.32); one from form C to form A, in which 4 atoms move, but not in step, by 2.64, 2.26, 1.56 and 0.96 Å, at 0.32 eV (0.32). The potential's own energies, on structures that it relaxed and DFT didn't, give 0.31 eV in this supercell. Taken as they stand, DFT's give a path in all three directions at 0.31 eV. That figure is at best an upper limit, and doesn't count as a value. In the supercell the potential has 0.11 eV for the saddle that limits its own easiest path, and on the same structures, with no atom moved, a second potential, MACE-MPA-0, has 0.13 eV.", "The remaining notes are on the crystal's structure and ground state.", "The crystal's relaxation moved far from the starting structure."]}, "run_times": {"this_calculation": ["The learned potential PET-OMat, relaxations and nudged elastic bands for an interstitial's hops, then single points of the smaller cell in MACE-MPA-0 (89 atoms, at least 16 paths, minima and saddles relaxed again with 265 atoms): 19 min on 16 vCPUs (Intel Xeon).", "The learned potential PET-OMat, finite-difference Hessian to precondition DFT's steps, 16 runs (89 atoms): 50 to 90 s each on 4 vCPUs, summing to 19 min.", "r²SCAN single point, 64 runs (89 atoms, 48 k-points, spin-polarised): 2.6 to 8.7 min each on 16 vCPUs, summing to 5.2 h.", "Together these used 90 vCPU-hours."]}}